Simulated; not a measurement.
{"formula": "HfNbSe4", "space_group": "C2/m", "property": "Bader charges", "method": {"name": "r²SCAN+rVV10, with Bader's analysis of the density", "program": "our DFT code", "known_error": "In our tests on over 100 crystals, our DFT code's and VASP's mean charges of an element differed by 0.01 e in the median, and by about 0.3 e at most, in perchlorates, where our DFT code's match a calculation with all the electrons."}, "notes": ["Sites are numbered by element in the order of the structure's list, and are given only where an element's atoms differ by 0.05 e or more.", "A Bader charge is not an oxidation state: in a salt it's usually smaller, and in an alloy it also counts how the atoms share the space.", "Our own script averages the atoms' charges, and gives any maximum of the density on a bond between two like atoms of a non-metal or metalloid to those atoms.", "Electrons between the atoms, as in an electride, count as an atom's unless the density has a maximum there.", "The values leave out spin–orbit coupling."], "structure": {"cell": {"a": 13.91, "b": 3.607, "c": 6.282, "beta": 116.56}, "sites": [["Hf", "2a", 0, 0, 0], ["Nb", "2d", 0, 0.5, 0.5], ["Se", "4i", 0.1288, 0, 0.7907], ["Se", "4i", 0.3706, 0, 0.6994]], "relaxed_in": "r²SCAN+rVV10", "starting_structure": "a guess, made by putting other elements into a structure that a learned potential had relaxed, and scaling its cell"}, "values": {"mean_charges_e": {"Hf": 1.99, "Nb": 1.67, "Se": -0.92}, "charges_of_unlike_sites_e": {"Se1": -0.88, "Se2": -0.95}, "mean_basin_volumes_Å3": {"Hf": 12.9, "Nb": 13.6, "Se": 28.6}}, "ground_state": {"method": "r²SCAN+rVV10", "program": "our DFT code", "energy_above_hull_meV_per_atom": 63, "magnetic_order": "none"}, "run_times": {"this_property": ["Our DFT code, r²SCAN+rVV10 single point with Bader charges (6 atoms, 648 k-points): 12 s on 16 vCPUs (AMD EPYC)."]}}